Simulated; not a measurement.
{"series": "The 180° wall on (21-30), an IDB* with a kink every 2½ cells, whose step moves those kinks, in AlN with about 33% of its Al replaced, in arrangement 1", "what_changes": "the guests", "about": "These values are gathered from the members' own records, and the series may have further members that aren't given here. A pair of members is compared in the methods that have both. The methods disagree on it if two put it in opposite orders, each by more than any stated margin, and it's otherwise too close to tell if one is within that margin. Signs are counted likewise. A percentage is null where the mean size is within the margin. Agreement between methods doesn't show that they're right.", "quantities": [{"quantity": "the wall's energy, in mJ/m²", "methods_and_checks": ["Plane-wave PAW DFT at 0 K in the DFT code. The structures are r²SCAN+rVV10's, and the other methods are single points on those, scaled to their own lattices. No directly measured wall energy was found to check these against."], "members": [{"member": "Ga", "r²SCAN+rVV10": 340.0, "r²SCAN": 323.0, "PBEsol": 326.0, "LDA": 346.0, "HSE06": 323.0}, {"member": "Sc", "r²SCAN+rVV10": 214.0, "r²SCAN": 206.0, "PBEsol": 200.0, "LDA": 210.0, "HSE06": 203.0}, {"member": "Y", "r²SCAN+rVV10": 219.0, "r²SCAN": 212.0, "PBEsol": 206.0, "LDA": 217.0, "HSE06": 207.0}], "agreement": {"margin": 10.0, "all methods": {"on_each_member's_sign": {"agree": 3, "disagree": 0}, "on_each_pair's_order": {"agree": 2, "disagree": 0, "too_close_to_tell": 1}}, "r²SCAN against r²SCAN+rVV10": {"on_each_member's_sign": {"agree": 3, "disagree": 0}, "on_each_pair's_order": {"agree": 2, "disagree": 0, "too_close_to_tell": 1}, "mean_difference": -10.7, "mean_absolute_difference_as_percent_of_the_mean_size": 4.1, "mean_absolute_difference_in_changes_between_members_as_percent_of_their_mean_size": 7.9}, "PBEsol against r²SCAN+rVV10": {"on_each_member's_sign": {"agree": 3, "disagree": 0}, "on_each_pair's_order": {"agree": 2, "disagree": 0, "too_close_to_tell": 1}, "mean_difference": -13.7, "mean_absolute_difference_as_percent_of_the_mean_size": 5.3, "mean_absolute_difference_in_changes_between_members_as_percent_of_their_mean_size": 0.8}, "LDA against r²SCAN+rVV10": {"on_each_member's_sign": {"agree": 3, "disagree": 0}, "on_each_pair's_order": {"agree": 2, "disagree": 0, "too_close_to_tell": 1}, "mean_difference": 0.0, "mean_absolute_difference_as_percent_of_the_mean_size": 1.6, "mean_absolute_difference_in_changes_between_members_as_percent_of_their_mean_size": 7.9}, "HSE06 against r²SCAN+rVV10": {"on_each_member's_sign": {"agree": 3, "disagree": 0}, "on_each_pair's_order": {"agree": 2, "disagree": 0, "too_close_to_tell": 1}, "mean_difference": -13.3, "mean_absolute_difference_as_percent_of_the_mean_size": 5.2, "mean_absolute_difference_in_changes_between_members_as_percent_of_their_mean_size": 4.8}}}]}